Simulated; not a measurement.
{"formula": "SrYAg10", "space_group": "Pmmm", "property": "Bader charges", "method": {"name": "r²SCAN, with Bader's analysis of the density", "program": "our DFT code", "known_error": "In our tests on over 100 crystals, our DFT code's and VASP's mean charges of an element differed by 0.01 e in the median, and by about 0.3 e at most, in perchlorates, where our DFT code's match a calculation with all the electrons."}, "notes": ["Sites are numbered by element in the order of the structure's list, and are given only where an element's atoms differ by 0.05 e or more.", "A Bader charge is not an oxidation state: in a salt it's usually smaller, and in an alloy it also counts how the atoms share the space.", "Our own script averages the atoms' charges, and gives any maximum of the density on a bond between two like atoms of a non-metal or metalloid to those atoms.", "Electrons between the atoms, as in an electride, count as an atom's unless the density has a maximum there."], "values": {"mean_charges_e": {"Sr": 1.43, "Y": 1.77, "Ag": -0.32}, "charges_of_unlike_sites_e": {"Ag1": -0.26, "Ag2": -0.29, "Ag3": -0.38, "Ag4": -0.37, "Ag5": -0.28}, "mean_basin_volumes_Å3": {"Sr": 20.2, "Y": 18.5, "Ag": 21.3}}, "structure": {"cell": {"a": 4.633, "b": 5.601, "c": 9.68}, "sites": [["Sr", "1a", 0, 0, 0], ["Y", "1g", 0, 0.5, 0.5], ["Ag", "1d", 0.5, 0, 0.5], ["Ag", "1f", 0.5, 0.5, 0], ["Ag", "2q", 0, 0, 0.3398], ["Ag", "2r", 0, 0.5, 0.176], ["Ag", "4v", 0.5, 0.2539, 0.2562]], "relaxed_in": "r²SCAN", "starting_structure": "a guess, made by putting other elements into a known structure and scaling its cell"}, "ground_state": {"method": "r²SCAN", "program": "our DFT code", "energy_above_hull_meV_per_atom": 47, "magnetic_order": "none"}, "run_times": {"this_property": ["Our DFT code, r²SCAN single point with Bader charges (12 atoms, 378 k-points): 42 s on 16 vCPUs (Intel Xeon)."]}}